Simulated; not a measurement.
{"formula": "La5Ru3Zn2", "space_group": "I2_13", "property": "Bader charges", "method": {"name": "r²SCAN, with Bader's analysis of the density", "program": "our DFT code", "known_error": "In our tests on over 100 crystals, our DFT code's and VASP's mean charges of an element differed by 0.01 e in the median, and by about 0.3 e at most, in perchlorates, where our DFT code's match a calculation with all the electrons."}, "notes": ["Sites are numbered by element in the order of the structure's list, and are given only where an element's atoms differ by 0.05 e or more.", "A Bader charge is not an oxidation state: in a salt it's usually smaller, and in an alloy it also counts how the atoms share the space.", "Our own script averages the atoms' charges, and gives any maximum of the density on a bond between two like atoms of a non-metal or metalloid to those atoms.", "Electrons between the atoms, as in an electride, count as an atom's unless the density has a maximum there."], "structure": {"cell": {"a": 9.857}, "sites": [["La", "8a", 0.1091, 0.1091, 0.1091], ["La", "12b", 0.4398, 0, 0.25], ["Ru", "12b", 0.8743, 0, 0.25], ["Zn", "8a", 0.2922, 0.2922, 0.2922]], "relaxed_in": "r²SCAN", "starting_structure": "a guess, made by putting other elements into another crystal's structure, and relaxing or resizing it with learned potentials"}, "values": {"mean_charges_e": {"La": 1.08, "Ru": -1.55, "Zn": -0.38}, "charges_of_unlike_sites_e": {"La1": 0.97, "La2": 1.15}, "mean_basin_volumes_Å3": {"La": 24.1, "Ru": 26.7, "Zn": 19.5}}, "ground_state": {"method": "r²SCAN", "program": "our DFT code", "energy_above_hull_meV_per_atom": 0, "magnetic_order": "none"}, "run_times": {"this_property": ["Our DFT code, r²SCAN single point with Bader charges (20 atoms, 6×6×6 k-mesh): 29 s on 16 vCPUs (Intel Xeon)."]}}